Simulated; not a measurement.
{"formula": "NaLa(NH2)4", "space_group": "Cc", "property": "Bader charges", "method": {"name": "r²SCAN, with Bader's analysis of the density", "program": "our DFT code", "known_error": "In our tests on over 100 crystals, our DFT code's and VASP's mean charges of an element differed by 0.01 e in the median, and by about 0.3 e at most, in perchlorates, where our DFT code's match a calculation with all the electrons."}, "notes": ["A Bader charge is not an oxidation state: in a salt it's usually smaller, and in an alloy it also counts how the atoms share the space.", "Our own script averages the atoms' charges, and gives any maximum of the density on a bond between two like atoms of a non-metal or metalloid to those atoms.", "The remaining notes are on the crystal's structure and ground state.", "The gap in r²SCAN is typically 20 to 30% too narrow, by our tests."], "values": {"mean_charges_e": {"Na": 0.87, "La": 2.13, "N": -1.39, "H": 0.32}, "mean_basin_volumes_Å3": {"Na": 9.1, "La": 20.2, "N": 19.7, "H": 4.9}}, "structure": {"cell": {"a": 7.217, "b": 15.519, "c": 6.303, "beta": 123.68}, "sites": [["Na", "4a", 0, 0.0598, 0], ["La", "4a", 0.0027, 0.1744, 0.4949], ["N", "4a", 0.2343, 0.0584, 0.4951], ["N", "4a", 0.2684, 0.3046, 0.5151], ["N", "4a", 0.2541, 0.4303, 0.0162], ["N", "4a", 0.2615, 0.1928, -0.0238], ["H", "4a", 0.1426, 0.3428, 0.3803], ["H", "4a", 0.1722, 0.4668, 0.8538], ["H", "4a", 0.1286, 0.4139, 0.0379], ["H", "4a", 0.1872, 0.2181, 0.0606], ["H", "4a", 0.3225, 0.2721, 0.4185], ["H", "4a", 0.3001, 0.0173, 0.4273], ["H", "4a", 0.3657, 0.067, 0.6799], ["H", "4a", 0.3802, 0.152, 0.1103]], "relaxed_in": "r²SCAN", "starting_structure": "a guess, made by putting other elements into another crystal's structure, and relaxing or resizing it with learned potentials"}, "ground_state": {"method": "r²SCAN", "program": "our DFT code", "energy_above_hull_meV_per_atom": 0, "magnetic_order": "none"}, "run_times": {"this_property": ["Our DFT code, r²SCAN single point with Bader charges (28 atoms, 144 k-points): 14 s on 16 vCPUs (Intel Xeon)."]}}